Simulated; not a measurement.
{"series": "Wet etching by H₂O₂ with F⁻, as an oxidant, with 3 further water molecules: Ge–GeH₃, with H or OH on the centre", "what_changes": "the number of OH groups on the centre", "about": "These values are gathered from the members' own records, and the series may have further members that aren't given here. A pair of members is compared in the methods that have both. The methods disagree on it if two put it in opposite orders, each by more than any stated margin, and it's otherwise too close to tell if one is within that margin. Signs are counted likewise. A percentage is null where the mean size is within the margin. Agreement between methods doesn't show that they're right.", "quantities": [{"quantity": "the free-energy barrier at 25 °C, in kJ/mol, as the largest rise from the separate reactants, their complex or an intermediate", "methods_and_checks": ["Each cluster is a free molecule, whose name gives the bond that breaks after a dash, or as atoms 1 and 2 of its SMILES, and one step's rate isn't a film's etch rate. The functionals' values are def2-TZVPD single points by PySCF 2.15.1, in SMD water unless another continuum is named, on B3LYP-D4's structures, which a learned potential proposed, and with B3LYP-D4's vibrations. Any CCSD(T) is Psi4 1.11's DLPNO, with MP2's correction to the basis limit and ωB97M-V's solvation. The separate reactants are the cluster alone, and the etchant with its waters, each at 1 mol/L but for water, which is pure. Every method's barrier is along the path whose top is the lowest found by ωB97M-V, though it may start from a minimum beside that path, and every method's highest free energy is on that same path, which needn't be the lowest by the other methods. These calculations missed their check against measurements. ωB97M-V's barriers are 13 kJ/mol (17%) off on average for molecules in water, and order 49 of 53 clearly different pairs rightly, but its differences are about as far off as the measured ones are large. Against films' etch rates it's 27 kJ/mol (30%) off for Si, Ge and their compounds, and 44 (54%) too low for metals' oxides. It orders only 24 of 35 clear pairs of films rightly, and wrongly makes nitride faster than silica in dilute HF, and Ge slower than Si in H₂O₂.", "In our oxidations by peroxides, ωB97M-V is on average 14 kJ/mol (about 12% of the barrier) above CCSD(T) at 100 highest saddles whose O–O is over 1.7 Å, by up to 49, but on average level with it at 292 shorter ones. So a barrier with a long O–O is probably too high, and its choice between two mechanisms with unlike O–O lengths is unreliable.", "The products' complex is the lowest oxidised form that was found, which may lie further steps beyond the last saddle.", "The etchant's parts start together, and the cost of bringing them together from a dilute bath is left out."], "members": [{"member": "GeH₃–GeH₃", "note": "Oxidation in one step. Its zero leaves out the coming together of F⁻ and H₂O₂ from a dilute bath, whose free energy is −6 kJ/mol by ωB97M-V at 1 mol/L, from three waters round each.", "ωB97M-V": 181.4, "PBE0-D3(BJ)": 167.4, "r²SCAN-D4": 137.6, "LC-ωPBE-D3(BJ)": 208.1, "ωB97M-V in C-PCM": 169.0}, {"member": "GeH₂(OH)–GeH₃", "note": "Oxidation in one step. Its zero leaves out the coming together of F⁻ and H₂O₂ from a dilute bath, whose free energy is −6 kJ/mol by ωB97M-V at 1 mol/L, from three waters round each.", "ωB97M-V": 150.1, "PBE0-D3(BJ)": 131.4, "r²SCAN-D4": 100.0, "LC-ωPBE-D3(BJ)": 176.1, "ωB97M-V in C-PCM": 128.7}, {"member": "GeH(OH)₂–GeH₃", "note": "Oxidation in several steps. Its zero leaves out the coming together of F⁻ and H₂O₂ from a dilute bath, whose free energy is −6 kJ/mol by ωB97M-V at 1 mol/L, from three waters round each.", "ωB97M-V": 145.2, "PBE0-D3(BJ)": 124.9, "r²SCAN-D4": 87.3, "LC-ωPBE-D3(BJ)": 173.5, "ωB97M-V in C-PCM": 123.5}, {"member": "Ge(OH)₃–GeH₃", "note": "Oxidation in several steps. Its zero leaves out the coming together of F⁻ and H₂O₂ from a dilute bath, whose free energy is −6 kJ/mol by ωB97M-V at 1 mol/L, from three waters round each.", "ωB97M-V": 137.0, "PBE0-D3(BJ)": 113.6, "r²SCAN-D4": 72.7, "LC-ωPBE-D3(BJ)": 163.2, "ωB97M-V in C-PCM": 115.6}], "agreement": {"margin": 4.0, "all methods": {"on_each_member's_sign": {"agree": 4, "disagree": 0}, "on_each_pair's_order": {"agree": 5, "disagree": 0, "too_close_to_tell": 1}}, "PBE0-D3(BJ) against ωB97M-V": {"on_each_member's_sign": {"agree": 4, "disagree": 0}, "on_each_pair's_order": {"agree": 6, "disagree": 0}, "mean_difference": -19.1, "mean_absolute_difference_as_percent_of_the_mean_size": 12.4, "mean_absolute_difference_in_changes_between_members_as_percent_of_their_mean_size": 21.6}, "r²SCAN-D4 against ωB97M-V": {"on_each_member's_sign": {"agree": 4, "disagree": 0}, "on_each_pair's_order": {"agree": 6, "disagree": 0}, "mean_difference": -54.0, "mean_absolute_difference_as_percent_of_the_mean_size": 35.2, "mean_absolute_difference_in_changes_between_members_as_percent_of_their_mean_size": 50.2}, "LC-ωPBE-D3(BJ) against ωB97M-V": {"on_each_member's_sign": {"agree": 4, "disagree": 0}, "on_each_pair's_order": {"agree": 5, "disagree": 0, "too_close_to_tell": 1}, "mean_difference": 26.8, "mean_absolute_difference_as_percent_of_the_mean_size": 17.5, "mean_absolute_difference_in_changes_between_members_as_percent_of_their_mean_size": 5.4}, "ωB97M-V in C-PCM against ωB97M-V": {"on_each_member's_sign": {"agree": 4, "disagree": 0}, "on_each_pair's_order": {"agree": 6, "disagree": 0}, "mean_difference": -19.2, "mean_absolute_difference_as_percent_of_the_mean_size": 12.5, "mean_absolute_difference_in_changes_between_members_as_percent_of_their_mean_size": 20.2}}}, {"quantity": "the path's highest free energy above the separate reactants at 25 °C, in kJ/mol", "methods_and_checks": ["Each cluster is a free molecule, whose name gives the bond that breaks after a dash, or as atoms 1 and 2 of its SMILES, and one step's rate isn't a film's etch rate. The functionals' values are def2-TZVPD single points by PySCF 2.15.1, in SMD water unless another continuum is named, on B3LYP-D4's structures, which a learned potential proposed, and with B3LYP-D4's vibrations. Any CCSD(T) is Psi4 1.11's DLPNO, with MP2's correction to the basis limit and ωB97M-V's solvation. The separate reactants are the cluster alone, and the etchant with its waters, each at 1 mol/L but for water, which is pure. Every method's barrier is along the path whose top is the lowest found by ωB97M-V, though it may start from a minimum beside that path, and every method's highest free energy is on that same path, which needn't be the lowest by the other methods. These calculations missed their check against measurements. ωB97M-V's barriers are 13 kJ/mol (17%) off on average for molecules in water, and order 49 of 53 clearly different pairs rightly, but its differences are about as far off as the measured ones are large. Against films' etch rates it's 27 kJ/mol (30%) off for Si, Ge and their compounds, and 44 (54%) too low for metals' oxides. It orders only 24 of 35 clear pairs of films rightly, and wrongly makes nitride faster than silica in dilute HF, and Ge slower than Si in H₂O₂.", "In our oxidations by peroxides, ωB97M-V is on average 14 kJ/mol (about 12% of the barrier) above CCSD(T) at 100 highest saddles whose O–O is over 1.7 Å, by up to 49, but on average level with it at 292 shorter ones. So a barrier with a long O–O is probably too high, and its choice between two mechanisms with unlike O–O lengths is unreliable.", "The products' complex is the lowest oxidised form that was found, which may lie further steps beyond the last saddle.", "The etchant's parts start together, and the cost of bringing them together from a dilute bath is left out."], "members": [{"member": "GeH₃–GeH₃", "ωB97M-V": 181.4, "PBE0-D3(BJ)": 167.4, "r²SCAN-D4": 137.6, "LC-ωPBE-D3(BJ)": 208.1, "ωB97M-V in C-PCM": 169.0}, {"member": "GeH₂(OH)–GeH₃", "ωB97M-V": 150.1, "PBE0-D3(BJ)": 131.4, "r²SCAN-D4": 100.0, "LC-ωPBE-D3(BJ)": 176.1, "ωB97M-V in C-PCM": 128.7}, {"member": "GeH(OH)₂–GeH₃", "ωB97M-V": 145.2, "PBE0-D3(BJ)": 124.9, "r²SCAN-D4": 87.3, "LC-ωPBE-D3(BJ)": 173.5, "ωB97M-V in C-PCM": 123.5}, {"member": "Ge(OH)₃–GeH₃", "ωB97M-V": 137.0, "PBE0-D3(BJ)": 113.6, "r²SCAN-D4": 72.7, "LC-ωPBE-D3(BJ)": 163.2, "ωB97M-V in C-PCM": 115.6}], "agreement": {"margin": 4.0, "all methods": {"on_each_member's_sign": {"agree": 4, "disagree": 0}, "on_each_pair's_order": {"agree": 5, "disagree": 0, "too_close_to_tell": 1}}, "PBE0-D3(BJ) against ωB97M-V": {"on_each_member's_sign": {"agree": 4, "disagree": 0}, "on_each_pair's_order": {"agree": 6, "disagree": 0}, "mean_difference": -19.1, "mean_absolute_difference_as_percent_of_the_mean_size": 12.4, "mean_absolute_difference_in_changes_between_members_as_percent_of_their_mean_size": 21.6}, "r²SCAN-D4 against ωB97M-V": {"on_each_member's_sign": {"agree": 4, "disagree": 0}, "on_each_pair's_order": {"agree": 6, "disagree": 0}, "mean_difference": -54.0, "mean_absolute_difference_as_percent_of_the_mean_size": 35.2, "mean_absolute_difference_in_changes_between_members_as_percent_of_their_mean_size": 50.2}, "LC-ωPBE-D3(BJ) against ωB97M-V": {"on_each_member's_sign": {"agree": 4, "disagree": 0}, "on_each_pair's_order": {"agree": 5, "disagree": 0, "too_close_to_tell": 1}, "mean_difference": 26.8, "mean_absolute_difference_as_percent_of_the_mean_size": 17.5, "mean_absolute_difference_in_changes_between_members_as_percent_of_their_mean_size": 5.4}, "ωB97M-V in C-PCM against ωB97M-V": {"on_each_member's_sign": {"agree": 4, "disagree": 0}, "on_each_pair's_order": {"agree": 6, "disagree": 0}, "mean_difference": -19.2, "mean_absolute_difference_as_percent_of_the_mean_size": 12.5, "mean_absolute_difference_in_changes_between_members_as_percent_of_their_mean_size": 20.2}}}]}